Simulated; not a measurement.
{"subject": "Diffusion of C along the coincidence interface of Cu(111) with Ti(0001)", "series": ["Solutes and the host's own atoms diffusing along the coincidence interface of Cu(111) with Ti(0001), in which the moving element changes", "Diffusion of C along interfaces of Cu (fcc), in which the liner or cap changes"], "method": "Plane-wave PAW r²SCAN, at a cutoff of 450 eV, with no spin–orbit coupling, zero-point energy, tunnelling or entropy. The periodic cell has 120 sites and one defect, 8.8 Å from its images. Its size is fixed, as are the atoms at its second interface, 14.7 Å away through the Cu and 9.2 Å on the other side. The perfect crystal's cell has 108 sites, and meshes that are about as dense. A learned potential proposed the defect's forms and the hops between them, some of several atoms at once, from 4.5 Å into the Cu, where heights are negative, to 1.0 Å beyond the interface. The guest wasn't tried on the sites of the Ti or inside that, where it may lie lower. An optimiser of ours then relaxed on r²SCAN's forces the forms that might be lowest, and the forms and saddles of the lowest routes, aiming at 0.03 eV/Å, on 6 k-points and with a Gaussian smearing of 0.25 eV. Those runs had no spin. Hops in which atoms pass from site to site in a ring round the cell were left out. Each relaxed hop was traced from end to end, in steps that move no atom by more than about 1 Å, so a short one may have no points but its ends and its top. No frequencies were calculated. Each energy is a single point on 35 k-points, with a search for lower electronic states, extrapolated from a smearing of 0.15 eV. There the program solves a few k-points and interpolates to the rest, and the search's trials take a coarser mesh. The other methods are such single points on r²SCAN's deciding structures, on 35 k-points, scaled to their own volume of Cu: PBEsol (390 eV, lengths × 0.9964) and RPBE (390 eV, lengths × 1.0269). Lengths, charges and moments are r²SCAN's. A route is a chain of hops that carries C on without end, at least partly along the named direction, and its migration barrier is its highest point over that defect's lowest form. Each activation energy counts from the lowest state in its own cell, so where the interface binds the mover it can have a higher one than the crystal and still carry more. An activation energy adds the cost of forming that defect from the lowest state of C in the same cell, with the host's atoms taken from or given to the perfect crystal. C was made to travel only as an interstitial.", "known_errors": "In random cases without a gap, a second search, twice as hard and on another potential, changed the easiest direction's value by 0.03 eV on average (2% of the mean value), and by over 0.1 eV in 4 of 32, and the other direction's by 0.02 eV on average (1% of the mean value), and by over 0.1 eV in 3 of 32. In tests, mostly of metals' grain boundaries, a new search in a cell of about twice the area changed the easiest direction's value by 0.15 eV on average (8% of the mean value), and by over 0.1 eV in 7 of 12, and the other direction's by 0.13 eV on average (6% of the mean value), and by over 0.1 eV in 3 of 11. One ordered boundary or interface at 0 K isn't a real one, which is more disordered and has many routes.", "lab_check": "This sort missed its lab check, of activation energies along wires' interfaces. Differences between liners or caps were off by 0.39 eV, or 128% of their measured size. Real liners and caps are often amorphous, and ours are crystals.", "clean_interface": {"method": "r²SCAN", "surface_cells_of_wire_and_partner": [4, 3], "angle_between_their_shortest_lattice_vectors_deg": 30.0, "wire_strain_percent": 0, "partner_principal_strains_percent": [-0.6, -0.6], "wire_thickness_A": 14.7, "partner_thickness_A": 9.2, "wire_atoms_in_a_full_layer": 12, "wire_atoms_added_at_the_interface": 0, "wires_outer_layers": [{"atoms": 12, "spacing_from_the_partners_first_layer_A": 2.27}], "pairs_across_the_interface": {"Cu-Ti": {"shortest_A": 2.49, "within_3.5_A": {"pairs_per_nm2": 54.2, "mean_A": 2.88}}}, "work_of_separation_J_m2": 3.37, "work_of_parting_one_layer_within_the_wire_J_m2": 2.93, "found_by": "learned potentials' searches over translations and the number of the wire's atoms, with the lowest forms relaxed in r²SCAN. The orientation and termination were chosen, and the interface was kept sharp."}, "doubts": ["Some of these results are doubtful; see the notes after them."], "in_the_perfect_crystal": [{"defect": "C on a site", "searched": {"PET-MAD": {"starts": 5, "forms": 1}, "r²SCAN": {"forms": 1}}, "forms": [{"form": "A", "C": {"neighbours_A": {"Cu": [1.89, 1.89, 1.89, 1.89, 2.04]}, "next_atom_beyond_those_A": 2.96, "Voronoi_volume_A3": 9.7, "from_the_nearest_Cu_site_A": 1.55, "Bader_charge_e": -0.89}, "over_the_lowest_form_eV": {"r²SCAN": 0.0}}], "lowest_form_over_the_lowest_state_of_C_here_eV": {"r²SCAN": 1.0, "PBEsol": 1.09, "RPBE": 0.93}}, {"defect": "C as an interstitial", "searched": {"PET-MAD": {"starts": 19, "forms": 1, "paths": 3}, "r²SCAN": {"forms": 1, "paths": 1}}, "forms": [{"form": "A", "C": {"neighbours_A": {"Cu": [1.9, 1.91, 1.91, 1.91, 1.91, 1.91]}, "next_atom_beyond_those_A": 3.13, "Voronoi_volume_A3": 6.9, "Bader_charge_e": -1.01}, "over_the_lowest_form_eV": {"r²SCAN": 0.0}}], "lowest_form_over_the_lowest_state_of_C_here_eV": {"r²SCAN": 0.0, "PBEsol": 0.0, "RPBE": 0.0}, "main_hops": [{"hop": 1, "between_forms": ["A", "A"], "atoms_that_move_A": [["C", 2.53]], "C_at_the_top": {"neighbours_A": {"Cu": [1.78, 1.78, 2.07, 2.07, 2.08, 2.08]}, "next_atom_beyond_those_A": 2.88, "Voronoi_volume_A3": 7.6, "Bader_charge_e": -0.94}, "top_over_its_two_ends_eV": {"r²SCAN": [1.16, 1.16]}, "top_over_the_lowest_form_eV": {"r²SCAN": 1.16}}], "lowest_route_in_any_direction": {"hops_in_a_repeat": 1, "repeat_A": 2.53, "highest_hop": 1, "migration_barrier_eV": {"r²SCAN": 1.16, "PBEsol": 1.2, "RPBE": 1.06}}}], "at_the_interface": [{"defect": "C on a site", "searched": {"PET-MAD": {"starts": 12, "forms": 3}, "r²SCAN": {"forms": 3}}, "forms": [{"form": "A", "C": {"height_A": -0.09, "neighbours_A": {"Cu": [1.87, 2.21, 2.31], "Ti": [1.94, 2.08, 2.08]}, "next_atom_beyond_those_A": 3.2, "Voronoi_volume_A3": 9.6, "from_the_nearest_Cu_site_A": 1.43}, "over_the_lowest_form_eV": {"r²SCAN": 0.0}}], "lowest_form_over_the_lowest_state_of_C_here_eV": {"r²SCAN": 0.72, "PBEsol": 0.83, "RPBE": 0.74}}, {"defect": "C as an interstitial", "searched": {"PET-MAD": {"starts": 65, "forms": 12, "paths": 110}, "r²SCAN": {"forms": 4, "paths": 3, "further_tops_looked_at": 4}}, "forms": [{"form": "A", "C": {"height_A": 0.15, "neighbours_A": {"Cu": [2.03, 2.03, 2.03], "Ti": [2.03, 2.04, 2.04]}, "next_atom_beyond_those_A": 3.23, "Voronoi_volume_A3": 8.8}, "over_the_lowest_form_eV": {"r²SCAN": 0.0}}, {"form": "B", "C": {"height_A": 0.17, "neighbours_A": {"Cu": [2.03, 2.03, 2.03], "Ti": [2.03, 2.03, 2.03]}, "next_atom_beyond_those_A": 3.24, "Voronoi_volume_A3": 8.8}, "over_the_lowest_form_eV": {"r²SCAN": 0.02}}, {"form": "C", "C": {"height_A": 0.05, "neighbours_A": {"Cu": [1.94, 1.98, 2.06], "Ti": [1.99, 2.08, 2.1]}, "next_atom_beyond_those_A": 3.08, "Voronoi_volume_A3": 8.6}, "over_the_lowest_form_eV": {"r²SCAN": 0.13}}, {"form": "D", "C": {"height_A": 0.07, "neighbours_A": {"Cu": [1.94, 1.98, 2.06], "Ti": [1.98, 2.07, 2.11]}, "next_atom_beyond_those_A": 3.08, "Voronoi_volume_A3": 8.6}, "over_the_lowest_form_eV": {"r²SCAN": 0.16}}], "lowest_form_over_the_lowest_state_of_C_here_eV": {"r²SCAN": 0.0, "PBEsol": 0.0, "RPBE": 0.0}, "main_hops": [{"hop": 1, "between_forms": ["C", "D"], "atoms_that_move_A": [["Cu", 0.69]], "Cu_at_the_top": {"height_A": -1.44, "neighbours_A": {"C": [1.94], "Cu": [2.38, 2.4, 2.42, 2.53, 2.53, 2.55, 2.55, 2.56, 2.66], "Ti": [2.57]}, "next_atom_beyond_those_A": 3.4, "Voronoi_volume_A3": 10.8}, "top_over_its_two_ends_eV": {"r²SCAN": [0.15, 0.13]}, "top_over_the_lowest_form_eV": {"r²SCAN": 0.28}}, {"hop": 2, "between_forms": ["A", "D"], "atoms_that_move_A": [["C", 1.48]], "C_at_the_top": {"height_A": 0.24, "neighbours_A": {"Cu": [1.95, 2.01], "Ti": [1.97, 2.0]}, "next_atom_beyond_those_A": 2.36, "Voronoi_volume_A3": 9.1}, "top_over_its_two_ends_eV": {"r²SCAN": [0.31, 0.16]}, "top_over_the_lowest_form_eV": {"r²SCAN": 0.31}}, {"hop": 3, "between_forms": ["C", "B"], "atoms_that_move_A": [["C", 1.52]], "C_at_the_top": {"height_A": 0.24, "neighbours_A": {"Cu": [1.95, 2.0], "Ti": [1.97, 2.0]}, "next_atom_beyond_those_A": 2.38, "Voronoi_volume_A3": 9.1}, "top_over_its_two_ends_eV": {"r²SCAN": [0.19, 0.3]}, "top_over_the_lowest_form_eV": {"r²SCAN": 0.32}}], "lowest_route_along_[-101]": {"hops_in_a_repeat": 6, "repeat_A": {"[-101]": 2.53, "[1-21]": 4.38}, "highest_hop": 3, "migration_barrier_eV": {"r²SCAN": 0.32, "PBEsol": 0.25, "RPBE": 0.33}}, "lowest_route_along_[1-21]": {"hops_in_a_repeat": 6, "repeat_A": {"[-101]": 2.53, "[1-21]": 4.38}, "highest_hop": 3, "migration_barrier_eV": {"r²SCAN": 0.32, "PBEsol": 0.25, "RPBE": 0.33}}}], "result": {"in the perfect crystal": {"carried_in_r²SCAN_by": "C as an interstitial", "activation_energy_eV": {"r²SCAN": 1.16, "PBEsol": 1.2, "RPBE": 1.06}}, "along [-101]": {"carried_in_r²SCAN_by": "C as an interstitial", "activation_energy_eV": {"r²SCAN": 0.32, "PBEsol": 0.25, "RPBE": 0.33}}, "along [1-21]": {"carried_in_r²SCAN_by": "C as an interstitial", "activation_energy_eV": {"r²SCAN": 0.32, "PBEsol": 0.25, "RPBE": 0.33}}, "segregation_energy_eV_negative_if_bound": {"r²SCAN": -2.27, "PBEsol": -2.17, "RPBE": -2.15}, "easiest_top_over_the_lowest_state_in_the_perfect_crystal_eV": {"r²SCAN": -1.95, "PBEsol": -1.92, "RPBE": -1.82}, "easiest_direction_less_the_perfect_crystal_eV": {"r²SCAN": -0.84, "PBEsol": -0.95, "RPBE": -0.73}, "agreement": "The methods agree on the sign. In r²SCAN, PBEsol and RPBE the activation energy is lower along the interface. They span 0.22 eV, or 23% of the largest.", "with_the_segregation_energy_counted": {"about": "That difference plus the segregation energy is the change in the activation energy of the flux of C, while it's dilute and in equilibrium with the perfect crystal. A strongly bound one soon fills its sites, and then gains less.", "easiest_direction_less_the_perfect_crystal_eV": {"r²SCAN": -3.11, "PBEsol": -3.12, "RPBE": -2.88}, "agreement": "The methods agree on the sign. In r²SCAN, PBEsol and RPBE that flux has a lower activation energy along the interface. They span 0.24 eV, or 8% of the largest."}, "log10_rates": {"about": "The common logarithm of (kT/h) exp(−E/kT), per second, with that activation energy as E. The prefactor is assumed, and entropies and correlation are left out, so it may be off by a few powers of ten.", "at_100_C": {"easiest direction": {"r²SCAN": 8.6, "PBEsol": 9.5, "RPBE": 8.4, "spread": 1.1}, "perfect crystal": {"r²SCAN": -2.8, "PBEsol": -3.3, "RPBE": -1.4, "spread": 1.9}}, "at_400_C": {"easiest direction": {"r²SCAN": 10.8, "PBEsol": 11.3, "RPBE": 10.7, "spread": 0.6}, "perfect crystal": {"r²SCAN": 4.5, "PBEsol": 4.2, "RPBE": 5.2, "spread": 1.0}}}}, "structures": {"of": "C as an interstitial, at the interface, relaxed in r²SCAN", "cell_A": [[7.5846, 4.379, 0.0], [-7.5846, 4.379, 0.0], [0.0, 0.0, 23.9018]], "interface_at_z_A": 11.95, "symbols": "Cu Cu Cu Cu Ti Ti Ti Cu Cu Cu Cu Ti Ti Ti Cu Cu Cu Cu Ti Ti Ti Cu Cu Cu Cu Cu Cu Cu Cu Cu Cu Cu Cu Cu Cu Cu Cu Cu Cu Cu Cu Cu Cu Cu Cu Ti Ti Ti Ti Ti Ti Ti Ti Ti Cu Cu Cu Cu Cu Cu Cu Cu Cu Cu Cu Cu Cu Cu Cu Cu Cu Cu Cu Cu Cu Cu Cu Cu Ti Ti Ti Ti Ti Ti Ti Ti Ti Cu Cu Cu Cu Cu Cu Cu Cu Cu Cu Cu Cu Cu Cu Cu Cu Cu Cu Cu Cu Cu Cu Cu Cu Ti Ti Ti Ti Ti Ti Ti Ti Ti C", "lowest_form_A": [[0.47, 2.21, 22.22], [1.73, 0.02, 22.43], [4.26, 0.02, 22.22], [3.0, 2.22, 22.22], [1.73, 2.94, 19.98], [-0.8, 1.48, 19.98], [1.73, 0.02, 19.99], [-2.05, 6.59, 22.22], [-0.8, 4.4, 22.43], [1.73, 4.4, 22.22], [0.47, 6.6, 22.22], [-0.8, 7.32, 19.98], [-3.32, 5.86, 19.98], [-0.8, 4.4, 19.99], [3.0, 6.59, 22.22], [4.26, 4.4, 22.43], [6.78, 4.4, 22.22], [5.52, 6.6, 22.22], [4.26, 7.32, 19.98], [1.73, 5.86, 19.98], [4.26, 4.4, 19.99], [1.73, 1.5, 0.48], [0.49, 3.66, 0.48], [-2.08, 3.66, 0.48], [-0.8, 1.48, 0.44], [3.0, 0.76, 2.53], [1.73, 2.95, 2.55], [-0.8, 2.94, 2.52], [0.47, 0.76, 2.52], [4.26, 0.03, 4.59], [3.0, 2.22, 4.59], [0.47, 2.22, 4.59], [1.73, 0.03, 4.59], [-2.06, 3.67, 6.65], [-0.79, 1.49, 6.65], [1.73, 1.49, 6.65], [0.48, 3.68, 6.65], [-0.76, 2.95, 8.7], [0.46, 0.74, 8.7], [2.98, 0.78, 8.71], [1.74, 2.96, 8.71], [0.54, 2.11, 10.79], [1.68, 0.01, 10.84], [4.12, -0.02, 10.75], [3.03, 2.37, 10.75], [2.47, 1.4, 13.07], [0.08, -0.01, 13.08], [0.06, 2.98, 13.08], [1.75, 2.94, 15.32], [-0.8, 1.49, 15.3], [1.72, 0.02, 15.37], [2.59, 1.48, 17.74], [0.05, 0.02, 17.74], [0.05, 2.95, 17.74], [-0.79, 5.88, 0.48], [-2.04, 8.04, 0.48], [-4.6, 8.04, 0.48], [-3.32, 5.86, 0.44], [0.47, 5.14, 2.53], [-0.79, 7.32, 2.54], [-3.32, 7.32, 2.52], [-2.06, 5.14, 2.52], [1.74, 4.41, 4.59], [0.47, 6.59, 4.6], [-2.06, 6.59, 4.59], [-0.79, 4.4, 4.59], [-4.58, 8.05, 6.65], [-3.32, 5.87, 6.65], [-0.8, 5.86, 6.65], [-2.05, 8.06, 6.65], [-3.29, 7.34, 8.71], [-2.06, 5.11, 8.71], [0.45, 5.16, 8.72], [-0.78, 7.32, 8.72], [-1.94, 6.49, 10.75], [-0.74, 4.37, 10.84], [1.65, 4.42, 10.8], [0.53, 6.67, 10.81], [0.08, 5.81, 13.11], [-2.36, 4.35, 13.06], [-2.49, 7.45, 13.07], [-0.8, 7.3, 15.32], [-3.32, 5.86, 15.41], [-0.79, 4.39, 15.37], [0.04, 5.85, 17.75], [-2.48, 4.41, 17.74], [-2.48, 7.32, 17.74], [4.26, 5.88, 0.48], [3.02, 8.04, 0.48], [0.45, 8.04, 0.48], [1.73, 5.86, 0.44], [5.53, 5.14, 2.53], [4.26, 7.32, 2.55], [1.73, 7.32, 2.53], [3.0, 5.14, 2.53], [6.79, 4.41, 4.59], [5.53, 6.59, 4.59], [3.0, 6.59, 4.59], [4.26, 4.4, 4.59], [0.48, 8.05, 6.65], [1.74, 5.87, 6.67], [4.26, 5.86, 6.65], [3.0, 8.06, 6.64], [1.76, 7.33, 8.72], [2.99, 5.11, 8.72], [5.52, 5.16, 8.71], [4.26, 7.32, 8.71], [3.04, 6.51, 10.8], [4.28, 4.46, 10.84], [6.67, 4.41, 10.79], [5.59, 6.71, 10.79], [5.07, 5.85, 13.08], [2.61, 4.45, 13.12], [2.52, 7.32, 13.11], [4.25, 7.34, 15.32], [1.73, 5.86, 15.36], [4.27, 4.42, 15.37], [5.1, 5.86, 17.74], [2.59, 4.4, 17.75], [2.58, 7.34, 17.75], [-3.32, 5.86, 12.1]], "top_of_the_easiest_route_A": [[0.47, 2.21, 22.22], [1.73, 0.02, 22.43], [4.26, 0.02, 22.22], [3.0, 2.22, 22.22], [1.73, 2.94, 19.98], [-0.8, 1.48, 19.98], [1.73, 0.02, 19.99], [-2.05, 6.59, 22.22], [-0.8, 4.4, 22.43], [1.73, 4.4, 22.22], [0.47, 6.6, 22.22], [-0.8, 7.32, 19.98], [-3.32, 5.86, 19.98], [-0.8, 4.4, 19.99], [3.0, 6.59, 22.22], [4.26, 4.4, 22.43], [6.78, 4.4, 22.22], [5.52, 6.6, 22.22], [4.26, 7.32, 19.98], [1.73, 5.86, 19.98], [4.26, 4.4, 19.99], [1.71, 1.51, 0.48], [0.47, 3.67, 0.48], [-2.1, 3.68, 0.48], [-0.82, 1.5, 0.44], [2.96, 0.78, 2.52], [1.7, 2.96, 2.54], [-0.83, 2.96, 2.52], [0.43, 0.77, 2.52], [4.21, 0.06, 4.59], [2.95, 2.24, 4.59], [0.42, 2.24, 4.58], [1.68, 0.05, 4.58], [-2.13, 3.71, 6.64], [-0.86, 1.52, 6.65], [1.66, 1.52, 6.64], [0.4, 3.72, 6.64], [-0.88, 3.01, 8.69], [0.39, 0.77, 8.7], [2.91, 0.82, 8.72], [1.66, 2.99, 8.69], [0.32, 2.22, 10.65], [1.69, 0.09, 10.84], [4.09, 0.06, 10.81], [2.98, 2.34, 10.83], [2.83, 1.34, 13.35], [0.25, 0.26, 13.02], [-0.06, 3.05, 13.12], [1.7, 2.9, 15.43], [-0.79, 1.46, 15.34], [1.72, -0.1, 15.41], [2.61, 1.45, 17.73], [0.08, 0.04, 17.76], [0.05, 2.94, 17.76], [-0.82, 5.89, 0.48], [-2.06, 8.05, 0.48], [-4.62, 8.06, 0.48], [-3.34, 5.88, 0.44], [0.43, 5.15, 2.52], [-0.83, 7.34, 2.54], [-3.36, 7.34, 2.52], [-2.1, 5.16, 2.52], [1.68, 4.44, 4.59], [0.42, 6.62, 4.59], [-2.12, 6.62, 4.59], [-0.85, 4.43, 4.58], [-4.65, 8.09, 6.64], [-3.39, 5.91, 6.66], [-0.87, 5.9, 6.64], [-2.13, 8.1, 6.66], [-3.4, 7.38, 8.74], [-2.15, 5.16, 8.7], [0.36, 5.2, 8.69], [-0.88, 7.37, 8.7], [-2.12, 6.56, 10.75], [-0.88, 4.51, 10.85], [1.53, 4.5, 10.74], [0.42, 6.78, 10.8], [0.08, 5.9, 13.12], [-2.37, 4.41, 13.07], [-2.34, 7.41, 13.06], [-0.74, 7.41, 15.3], [-3.13, 5.88, 15.41], [-0.76, 4.41, 15.42], [0.06, 5.87, 17.73], [-2.45, 4.38, 17.77], [-2.45, 7.34, 17.76], [4.24, 5.89, 0.48], [3.0, 8.05, 0.48], [0.43, 8.06, 0.48], [1.71, 5.88, 0.44], [5.49, 5.15, 2.52], [4.22, 7.34, 2.54], [1.7, 7.34, 2.53], [2.96, 5.16, 2.52], [6.74, 4.43, 4.59], [5.47, 6.62, 4.59], [2.94, 6.62, 4.59], [4.21, 4.44, 4.59], [0.4, 8.09, 6.64], [1.67, 5.9, 6.65], [4.19, 5.9, 6.66], [2.93, 8.1, 6.65], [1.67, 7.38, 8.71], [2.92, 5.16, 8.7], [5.44, 5.2, 8.73], [4.18, 7.37, 8.72], [2.94, 6.55, 10.76], [4.19, 4.48, 10.86], [6.6, 4.44, 10.82], [5.46, 6.76, 10.84], [5.05, 5.78, 13.13], [2.61, 4.21, 12.98], [2.6, 7.29, 13.09], [4.29, 7.4, 15.31], [1.84, 5.75, 15.28], [4.2, 4.31, 15.33], [5.09, 5.84, 17.74], [2.58, 4.37, 17.74], [2.58, 7.3, 17.76], [1.52, 2.24, 12.19]]}, "notes_on_the_results": {"doubts": ["For C as an interstitial, at the interface: it probably lies lower just beyond the searched zone, so it may not stay at the interface."]}, "run_times": ["search for forms and paths on the learned potential PET-MAD, 11 runs (108 to 121 atoms): 2 to 308 s each on 8 vCPUs (AMD EPYC, Intel Xeon).", "search for forms and paths on the learned potential PET-MAD (121 atoms): 2,513 s on 16 vCPUs (AMD EPYC).", "force constants on the learned potential PET-MAD, from which DFT's optimiser starts, 12 runs (120 to 121 atoms): 36 to 101 s each on 8 vCPUs (AMD EPYC, Intel Xeon).", "r²SCAN relaxations of forms, paths and saddles in the DFT code, 11 runs (108 to 121 atoms): 204 to 4,154 s each on 8 vCPUs (AMD EPYC, AMD EPYC 9755, Intel Xeon).", "r²SCAN single point, with a search for lower electronic states, in the DFT code, 2 runs (108 to 120 atoms): 371 to 903 s each on 16 vCPUs (AMD EPYC).", "PBEsol stresses of the perfect crystal, for its lattice, in the DFT code (1 atoms): 4 s on 16 vCPUs (AMD EPYC).", "PBEsol single point, with a search for lower electronic states, in the DFT code (120 atoms): 569 s on 16 vCPUs (Intel Xeon 6975P-C).", "RPBE stresses of the perfect crystal, for its lattice, in the DFT code (1 atoms): 5 s on 16 vCPUs (AMD EPYC).", "RPBE single point, with a search for lower electronic states, in the DFT code (120 atoms): 690 s on 16 vCPUs (AMD EPYC 9755).", "r²SCAN relaxations of forms, paths and saddles in the DFT code, 7 runs (121 atoms): 11 to 34 s each on one H100.", "r²SCAN single point, with a search for lower electronic states, in the DFT code, 10 runs (108 to 121 atoms): 36 to 156 s each on one H100.", "PBEsol single point, with a search for lower electronic states, in the DFT code, 5 runs (120 to 121 atoms): 25 to 37 s each on one H100.", "RPBE single point, with a search for lower electronic states, in the DFT code, 5 runs (120 to 121 atoms): 27 to 31 s each on one H100.", "r²SCAN single point, with a search for lower electronic states, in the DFT code (120 atoms): 58 s on one H200.", "PBEsol single point, with a search for lower electronic states, in the DFT code, 4 runs (108 to 109 atoms): 364 to 705 s each on 8 vCPUs (AMD EPYC, AMD EPYC 9755, Intel Xeon).", "RPBE single point, with a search for lower electronic states, in the DFT code, 4 runs (108 to 109 atoms): 389 to 786 s each on 8 vCPUs (AMD EPYC, AMD EPYC 9755)."]}